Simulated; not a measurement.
{"formula": "BaZnAlF7", "space_group": "P2_1/c", "property": "effective masses", "method": {"name": "r²SCAN without spin–orbit coupling or phonons, as the bare bands' conductivity masses, averaged over each edge's carriers at 300 K", "program": "The DFT code and BoltzTraP2 26.3.1", "known_error": "We have no test on bands as narrow as its holes', whose masses depend strongly on the functional, and whose real carriers often hop as small polarons, while in our tests the electrons' masses of 12 semiconductors were 8% off HSE06's."}, "notes": ["A carrier's mass is the harmonic mean over directions.", "The distance to the next band is the least at one k-point, among the states within 0.1 eV of the edge.", "A density-of-states mass gives the effective density of states at 300 K, and can lie under the conductivity mass where a band isn't parabolic.", "Values are capped at 50 mₑ. A heavier mass is only rough, and the interpolation's noise can make it far too light.", "The remaining notes are on the crystal's structure and ground state.", "The gap of a halide in r²SCAN is typically 25 to 35% too narrow, by our tests."], "values": {"electron_mass_mₑ": 0.59, "electron_masses_by_direction_mₑ": {"at 19° from the normal to the bc plane": 0.57, "along b": 0.58, "at 19° from c": 0.61}, "electron_density_of_states_mass_mₑ": 0.58, "effective_density_of_conduction_states_at_300_K_per_cm3": 1.1e+19, "conduction_bottom_at": "Γ", "distance_to_the_next_conduction_band_eV": 0.92, "hole_mass_mₑ": 34, "hole_masses_by_direction_mₑ": {"at 24° from [101]": 21, "along b": 28, "at 5° from [10−1]": "over 50"}, "hole_density_of_states_mass_mₑ": 23, "effective_density_of_valence_states_at_300_K_per_cm3": 2.8e+21, "valence_top_at": "Γ", "distance_to_the_next_valence_band_eV": 0.0}, "structure": {"cell": {"a": 5.306, "b": 10.672, "c": 8.968, "beta": 94.69}, "sites": [["Ba", "4e", 0.2229, 0.1681, 0.0417], ["Zn", "4e", 0.1867, 0.563, 0.1136], ["Al", "4e", 0.3091, 0.6216, 0.7367], ["F", "4e", 0.0223, 0.5263, 0.7287], ["F", "4e", 0.1175, 0.7358, 0.2086], ["F", "4e", 0.1557, 0.0952, 0.4976], ["F", "4e", 0.2894, 0.594, 0.5355], ["F", "4e", 0.3269, 0.6494, 0.9343], ["F", "4e", 0.4117, 0.2106, 0.7802], ["F", "4e", 0.4966, 0.0223, 0.2611]], "relaxed_in": "r²SCAN", "starting_structure": "a guess, made by putting other elements into another crystal's structure, and relaxing or resizing it with learned potentials"}, "ground_state": {"method": "r²SCAN", "program": "dft", "energy_above_hull_meV_per_atom": 0, "magnetic_order": "none"}, "notes_on_the_results": {"notes": ["Holes, whose edge lies at Γ: 21.1 mₑ at 24° from [101], 27.8 along b and 200 at 5° from [10−1], with a harmonic mean of 34.0. Their density-of-states mass, with all bands and valleys, is 23.4 mₑ. At the edge's own wavevector, the next band lies 0.04 eV lower. Among the states within 0.1 eV of the edge, that vertical distance falls to zero."]}, "run_times": {"this_property": ["r²SCAN single point with band energies, 5 runs (40 atoms, 24 k-points): from 21 s (bands at 42 k-points) to 1.8 min (bands at 320 k-points) on 16 vCPUs (AMD EPYC), summing to 5.2 min.", "BoltzTraP2, band interpolation and Boltzmann transport (40 atoms, 9 bands, 348 irreducible k-points): 4 s on 4 vCPUs (AMD EPYC).", "Together these used 83 vCPU-minutes."]}}